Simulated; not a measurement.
{"formula": "Sr2Pd5P2", "space_group": "P4/mmm", "property": "Bader charges", "method": {"name": "r²SCAN, with Bader's analysis of the density", "program": "our DFT code", "known_error": "In our tests on over 100 crystals, our DFT code's and VASP's mean charges of an element differed by 0.01 e in the median, and by about 0.3 e at most, in perchlorates, where our DFT code's match a calculation with all the electrons."}, "notes": ["Sites are numbered by element in the order of the structure's list, and are given only where an element's atoms differ by 0.05 e or more.", "A Bader charge is not an oxidation state: in a salt it's usually smaller, and in an alloy it also counts how the atoms share the space.", "Our own script averages the atoms' charges, and gives any maximum of the density on a bond between two like atoms of a non-metal or metalloid to those atoms.", "Electrons between the atoms, as in an electride, count as an atom's unless the density has a maximum there."], "caution": "The crystal's structure or ground state is in some doubt; see the notes after the results.", "structure": {"cell": {"a": 4.265, "c": 8.873}, "sites": [["Sr", "1a", 0, 0, 0], ["Sr", "1b", 0, 0, 0.5], ["Pd", "1c", 0.5, 0.5, 0], ["Pd", "4i", 0, 0.5, 0.2405], ["P", "2h", 0.5, 0.5, 0.3713]], "relaxed_in": "r²SCAN", "starting_structure": "a guess, made by putting other elements into a known structure and scaling its cell"}, "values": {"mean_charges_e": {"Sr": 1.35, "Pd": -0.39, "P": -0.37}, "charges_of_unlike_sites_e": {"Sr1": 1.3, "Sr2": 1.41, "Pd1": -0.51, "Pd2": -0.36}, "mean_basin_volumes_Å3": {"Sr": 15.8, "Pd": 19.3, "P": 16.7}}, "ground_state": {"method": "r²SCAN", "program": "our DFT code", "energy_above_hull_meV_per_atom": 140, "magnetic_order": "none"}, "notes_on_the_results": {"notes": ["The remaining notes are on the crystal's structure and ground state.", "Started from a learned potential's guess instead, DFT relaxes the crystal into another form, with space group P4/mmm and 19.62 Å³ per atom, which is 7 meV per atom lower, and which the energy above the hull doesn't count."]}, "run_times": {"this_property": ["Our DFT code, r²SCAN single point with Bader charges (9 atoms, 512 k-points): 19 s on 4 vCPUs (AMD EPYC)."]}}